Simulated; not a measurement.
{"material": "R32 Ni₃S₂(10-11) on R3m CsGeI₃(11-20)", "family": "metals on semiconductors and insulators", "design": {"substrate": "CsGeI3", "film": "Ni3S2", "fit": 1}, "method": "One abrupt interface between two stoichiometric slabs in vacuum, at 0 K, with the film strained to the substrate. Indices are on the axes of each space group's standard setting. Each crystal was relaxed beforehand in r²SCAN+rVV10 in VASP. The learned potential PET-MAD ranked its faces and endings, and with D3 chose the arrangement, and but for magnetic metals and some other magnets set the film's thinning and inner displacements and each slab's far face, which DFT holds as they are. r²SCAN+rVV10 in our DFT code (PAW, 480 eV, dipole correction) relaxed up to 6 Å on each side of the interface, and the same atoms of each slab alone, for up to three pairs of endings. The values are those of the pair with the highest work of separation less the cost of its two cuts, which is the potential's less what the bare slabs gain in DFT. Band edges are those of the unstrained bulk crystals in HSE06, plus any spin–orbit shift from r²SCAN in VASP, lined up by the atoms' potentials in each slab's middle, and followed to the interface along any field there.", "check_against_measurements": {"summary": "The barriers were compared with published measurements on 249 pairs, whatever face was measured and with a pair's two barriers related by its measured gap, and were 0.45 eV off for electrons and 0.53 for holes (root mean square), with the largest misses on wide gaps. Their differences between two substrates under one metal beat predicting none, though for electrons only narrowly without the gaps of over 5 eV, but those between two metals on one substrate didn't: they were 0.44 eV off against 0.38, though 70% of those measured at 0.2 eV or more had the right sign. The works were compared with those of 62 pairs, mostly from liquid drops on ceramics or glass and then raised by 28% (the median by which the solid metals' calculated surface energies exceed their liquids' measured surface tensions), and were 0.76 J/m² too high on average, most of all on nitrides, SiC and diamond, and their differences were worse than predicting none (1.04 against 0.54 J/m²). The dipole is unchecked. Where two metals' barriers were calculated to differ by 0.65 eV or more, the measured difference was typically a third of that, so a ranking of metals is the calculation's, and may not hold in real contacts. The 25 electron barriers that were calculated at 0.6 eV or less, with 1.5 eV or more for holes, were 0.5 eV too low on average. About a fifth of the library was added after this comparison: most of its magnets, ordered alloys and semimetals, every crystal of over 24 atoms, and those with Pr, Nd or a noble gas. Eleven electron barriers with those metals, seven of them Cr's, were then 0.77 eV off, or 0.43 without Cr on BN, which was 2.2 eV too low. Three more were stopped unfinished.", "properties": {"electron barrier": {"bar": "missed, with an error in a change of substrate of 0.63 eV, against a bar of 0.40 and 1.31 for predicting no change", "least_change_taken_as_resolved": "0.65 eV"}, "hole barrier": {"bar": "missed, with an error in a change of substrate of 0.80 eV, against a bar of 0.40 and 1.71 for predicting no change", "least_change_taken_as_resolved": "0.8 eV"}}, "failed": {"a barrier's change between two metals on one substrate": "an error of 0.44 eV, against a bar of 0.40 and 0.38 for predicting no change", "work of separation": "an error in a change of 1.04 J/m², against a bar of 0.45 and 0.54 for predicting no change"}}, "known_limit": "Against measurements of liquid metals on crystals with a gap, this method's works of separation did worse than predicting no change. They are those of ideal, clean faces, and can be many times the measured ones, above all on diamond, SiC and nitrides.", "warnings": ["Nothing tests how far the two crystals would react in time, or whether this interface could be grown. Other faces, endings or oxygen contents can give very different values."], "caution": "Some of these results are doubtful; see the notes after them.", "substrate": {"formula": "CsGeI3", "space_group": "R3m", "lattice_lengths_A": [8.339, 8.339, 10.515], "face": "(11-20)", "cells_in_the_ending": 1, "outer_planes_before_relaxing": "I, CsGeI at 2.1 Å (the cut goes through a plane of I₂, and leaves it partly filled, with I)", "on_the_relaxed_bare_face": "each element's outermost atom lies at a depth of 0.0 Å for I, 1.6 Å for Ge and 2.1 Å for Cs", "hse06_gap_eV": 1.07, "r2scan_rvv10_gap_without_spin_orbit_coupling_eV": 0.84, "spin_orbit_coupling_included": true, "bare_ionisation_energy_eV": 5.19, "bare_electron_affinity_eV": 4.12}, "film": {"formula": "Ni3S2", "space_group": "R32", "lattice_lengths_A": [5.659, 5.659, 7.032], "face": "(10-11)", "cells_in_the_ending": 1, "outer_planes_before_relaxing": "NiS, Ni at 1.0 Å, NiS at 2.0 Å", "on_the_relaxed_bare_face": "each element's outermost atom lies at a depth of 0.0 Å for S and 0.2 Å for Ni", "note": "The lattice lengths are the unstrained crystal's, and the bare levels the strained film's.", "bare_work_function_eV": 4.72}, "fit": "6 cells of Ni₃S₂(10-11) on 2 of CsGeI₃(11-20), with [10-1-2] along [1-10-1], in 101.3 Å² and 150 atoms; the film is strained by +4.6% and −0.3% in the plane and −2.0% along its normal", "values": {"electron_barrier_eV": 0.16, "hole_barrier_eV": 0.91, "work_of_separation_J_per_m2": 0.36, "shortest_distance_across_A": 2.54, "interface_dipole_eV": 0.44}, "standard_errors": {"electron_barrier_eV": 0.2, "hole_barrier_eV": 0.2, "interface_dipole_eV": 0.2}, "definitions": {"electron_barrier_eV": "The substrate's conduction edge less the Fermi level.", "hole_barrier_eV": "The Fermi level less the substrate's valence edge.", "work_of_separation_J_per_m2": "The energy to part the interface into two relaxed slabs, with the film still strained.", "shortest_distance_across_A": "The shortest distance between an atom of the substrate and one of the film.", "interface_dipole_eV": "How far joining raises the film's levels against the substrate's, from where a common vacuum level puts them.", "standard_errors": "Rough allowances for tied endings, a field in a slab, charge in r²SCAN's bands or a semimetal's gap on the k-mesh. They aren't statistical, and leave out the method's own error."}, "search": ["the learned potential PET-MAD, with D3's dispersion, relaxed 32 placings, and has a work of separation of 0.39 J/m² for this one", "CsGeI₃ ends, before relaxing and in one cell of its face, in I, CsGeI at 2.1 Å (the cut goes through a plane of I₂, and leaves it partly filled, with I)", "Ni₃S₂ ends, before relaxing and in one cell of its face, in NiS, Ni at 1.0 Å, NiS at 2.0 Å", "Ni₃S₂ is chiral, and the search may have laid it in either hand"], "other_endings": [], "bonding": "shortest distance across 2.54 Å (Ni–I, the film's atom first); contacts within 1.17 times their covalent radii and 0.7 Å of both atoms' shortest: Ni–I 4.0 per nm² at 2.54–2.85 Å, S–Ge 1.0 per nm² at 2.60 Å", "structure": {"cell_A": [[5.955, 0.0, 0.0], [0.466, 17.002, 0.0], [0.0, 0.0, 50.4]], "symbols": "I Cs Ge I I I Cs Ge I I I Cs Ge I I I Cs Ge I I I Cs Ge I I I Cs Ge I I I Cs Ge I I I Cs Ge I I I Cs Ge I I I Cs Ge I I I Cs Ge I I I Cs Ge I I Ni S Ni S Ni Ni S Ni S Ni Ni S Ni S Ni Ni S Ni S Ni Ni S Ni S Ni Ni S Ni S Ni Ni S Ni S Ni Ni S Ni S Ni Ni S Ni S Ni Ni S Ni S Ni Ni S Ni S Ni Ni S Ni S Ni Ni S Ni S Ni Ni S Ni S Ni Ni S Ni S Ni Ni S Ni S Ni Ni S Ni S Ni Ni S Ni S Ni", "substrate_atoms": 60, "positions_from_the_learned_potential_A": [[3.17, 2.8, 6.86], [0.16, 4.22, 9.01], [3.18, 0.59, 8.45], [6.13, 8.53, 8.53], [3.04, 1.97, 10.83], [3.15, 6.31, 10.76], [6.19, 8.5, 12.87], [3.28, 4.5, 12.87], [6.02, 4.21, 12.87], [3.13, 6.32, 14.93], [3.01, 2.07, 14.97], [6.07, 4.25, 17.04], [3.16, 0.25, 17.04], [6.14, 8.47, 17.04], [3.01, 2.07, 19.1], [3.13, 6.32, 19.14], [6.19, 8.5, 21.21], [3.28, 4.5, 21.21], [6.02, 4.21, 21.21], [3.13, 6.32, 23.27], [3.01, 2.07, 23.31], [6.07, 4.25, 25.38], [3.16, 0.25, 25.38], [6.14, 8.47, 25.38], [3.03, 2.15, 27.5], [3.28, 6.62, 28.07], [0.28, 9.27, 28.95], [3.28, 6.68, 31.03], [6.11, 6.44, 31.24], [3.22, 9.47, 31.23], [3.41, 11.3, 6.86], [0.4, 12.72, 9.01], [3.42, 9.1, 8.45], [5.9, 0.03, 8.53], [3.27, 10.47, 10.83], [3.38, 14.81, 10.76], [6.42, 17.0, 12.87], [3.51, 13.0, 12.87], [6.25, 12.72, 12.87], [3.36, 14.82, 14.93], [3.24, 10.57, 14.97], [6.3, 12.75, 17.04], [3.39, 8.75, 17.04], [6.37, 16.97, 17.04], [3.24, 10.57, 19.1], [3.36, 14.82, 19.14], [6.42, 17.0, 21.21], [3.51, 13.0, 21.21], [6.25, 12.72, 21.21], [3.36, 14.82, 23.27], [3.24, 10.57, 23.31], [6.3, 12.75, 25.38], [3.39, 8.75, 25.38], [6.37, 16.97, 25.38], [3.27, 10.84, 27.26], [3.66, 14.62, 27.71], [5.94, 0.07, 29.24], [3.62, 13.19, 30.16], [6.27, 12.72, 30.92], [3.36, 15.65, 31.27], [2.33, 13.18, 43.38], [3.3, 15.14, 43.54], [1.75, 16.51, 42.58], [6.12, 15.1, 41.57], [3.88, 15.81, 41.49], [2.39, 12.98, 39.6], [3.2, 15.08, 39.54], [1.74, 16.48, 38.6], [6.15, 15.08, 37.65], [3.95, 15.82, 37.59], [2.44, 12.99, 35.62], [3.26, 15.1, 35.62], [1.77, 16.53, 34.67], [6.15, 15.14, 33.74], [0.95, 13.06, 33.6], [2.17, 7.51, 43.38], [3.14, 9.47, 43.54], [1.6, 10.84, 42.58], [5.97, 9.43, 41.57], [3.72, 10.14, 41.49], [2.24, 7.32, 39.6], [3.05, 9.41, 39.54], [1.58, 10.81, 38.6], [5.99, 9.43, 37.63], [3.8, 10.16, 37.58], [2.28, 7.33, 35.65], [3.12, 9.43, 35.59], [1.62, 10.83, 34.59], [6.01, 9.42, 33.72], [0.79, 7.33, 33.65], [5.22, 10.35, 43.38], [6.2, 12.31, 43.54], [4.65, 13.67, 42.58], [3.07, 12.27, 41.57], [0.82, 12.98, 41.49], [5.29, 10.15, 39.6], [6.1, 12.24, 39.54], [4.64, 13.65, 38.6], [3.08, 12.26, 37.62], [0.9, 12.98, 37.57], [5.34, 10.16, 35.65], [6.18, 12.27, 35.57], [4.67, 13.66, 34.59], [3.08, 12.28, 33.65], [3.88, 10.19, 33.64], [2.01, 1.85, 43.38], [2.99, 3.81, 43.54], [1.44, 5.17, 42.58], [5.81, 3.77, 41.57], [3.57, 4.48, 41.49], [2.08, 1.65, 39.6], [2.89, 3.74, 39.54], [1.43, 5.15, 38.6], [5.86, 3.75, 37.66], [3.65, 4.5, 37.59], [2.17, 1.67, 35.75], [2.93, 3.76, 35.65], [1.46, 5.11, 34.62], [5.78, 3.76, 33.69], [0.66, 1.78, 33.81], [5.07, 4.68, 43.38], [6.04, 6.64, 43.54], [4.5, 8.01, 42.58], [2.91, 6.6, 41.57], [0.67, 7.31, 41.49], [5.14, 4.48, 39.6], [5.95, 6.58, 39.54], [4.48, 7.98, 38.6], [2.94, 6.6, 37.63], [0.74, 7.32, 37.59], [5.25, 4.48, 35.71], [6.03, 6.58, 35.61], [4.53, 7.98, 34.64], [2.97, 6.58, 33.68], [3.74, 4.58, 33.8], [5.38, 16.01, 43.38], [5.89, 0.97, 43.54], [4.34, 2.34, 42.58], [2.76, 0.93, 41.57], [0.51, 1.64, 41.49], [5.45, 15.82, 39.6], [5.79, 0.91, 39.54], [4.33, 2.31, 38.6], [2.8, 0.91, 37.67], [0.58, 1.65, 37.6], [5.49, 15.82, 35.68], [5.81, 0.92, 35.65], [4.35, 2.33, 34.66], [2.72, 1.01, 33.75], [4.03, 15.93, 33.7]], "relaxed_positions_A": [[3.17, 2.8, 6.86], [0.16, 4.22, 9.01], [3.18, 0.59, 8.45], [6.13, 8.53, 8.53], [3.04, 1.97, 10.83], [3.15, 6.31, 10.76], [6.19, 8.5, 12.87], [3.28, 4.5, 12.87], [6.02, 4.21, 12.87], [3.13, 6.32, 14.93], [3.01, 2.07, 14.97], [6.07, 4.25, 17.04], [3.16, 0.25, 17.04], [6.14, 8.47, 17.04], [3.01, 2.07, 19.1], [3.13, 6.32, 19.14], [6.19, 8.5, 21.21], [3.28, 4.5, 21.21], [6.02, 4.21, 21.21], [3.13, 6.32, 23.27], [3.01, 2.07, 23.31], [6.07, 4.25, 25.38], [3.16, 0.25, 25.38], [6.14, 8.47, 25.38], [3.05, 2.15, 27.45], [3.24, 6.66, 27.97], [0.28, 9.25, 28.96], [3.21, 6.72, 31.09], [6.07, 6.4, 31.23], [3.23, 9.48, 31.23], [3.41, 11.3, 6.86], [0.4, 12.72, 9.01], [3.42, 9.1, 8.45], [5.9, 0.03, 8.53], [3.27, 10.47, 10.83], [3.38, 14.81, 10.76], [6.42, 17.0, 12.87], [3.51, 13.0, 12.87], [6.25, 12.72, 12.87], [3.36, 14.82, 14.93], [3.24, 10.57, 14.97], [6.3, 12.75, 17.04], [3.39, 8.75, 17.04], [6.37, 16.97, 17.04], [3.24, 10.57, 19.1], [3.36, 14.82, 19.14], [6.42, 17.0, 21.21], [3.51, 13.0, 21.21], [6.25, 12.72, 21.21], [3.36, 14.82, 23.27], [3.24, 10.57, 23.31], [6.3, 12.75, 25.38], [3.39, 8.75, 25.38], [6.37, 16.97, 25.38], [3.29, 10.85, 27.24], [3.6, 14.64, 27.66], [5.91, 0.02, 29.28], [3.56, 13.17, 30.1], [6.24, 12.73, 30.86], [3.34, 15.61, 31.27], [2.34, 13.19, 43.37], [3.31, 15.15, 43.53], [1.77, 16.52, 42.57], [6.14, 15.11, 41.56], [3.89, 15.82, 41.48], [2.41, 12.99, 39.59], [3.22, 15.09, 39.53], [1.75, 16.49, 38.59], [6.17, 15.09, 37.63], [3.96, 15.82, 37.58], [2.45, 12.99, 35.62], [3.27, 15.09, 35.6], [1.77, 16.52, 34.68], [6.16, 15.14, 33.71], [0.97, 13.06, 33.61], [2.18, 7.52, 43.37], [3.16, 9.48, 43.53], [1.61, 10.85, 42.57], [5.98, 9.44, 41.56], [3.74, 10.15, 41.48], [2.25, 7.32, 39.59], [3.06, 9.42, 39.53], [1.6, 10.82, 38.59], [6.01, 9.44, 37.62], [3.81, 10.16, 37.56], [2.28, 7.34, 35.63], [3.13, 9.43, 35.57], [1.63, 10.82, 34.58], [6.02, 9.42, 33.68], [0.79, 7.33, 33.62], [5.24, 10.36, 43.37], [6.21, 12.32, 43.53], [4.67, 13.68, 42.57], [3.08, 12.28, 41.56], [0.84, 12.99, 41.48], [5.31, 10.16, 39.59], [6.12, 12.25, 39.53], [4.65, 13.66, 38.59], [3.1, 12.27, 37.61], [0.9, 12.99, 37.55], [5.36, 10.15, 35.64], [6.18, 12.26, 35.55], [4.67, 13.66, 34.6], [3.09, 12.29, 33.62], [3.89, 10.18, 33.64], [2.03, 1.86, 43.37], [3.0, 3.82, 43.53], [1.46, 5.18, 42.57], [5.82, 3.78, 41.56], [3.58, 4.49, 41.48], [2.1, 1.66, 39.59], [2.91, 3.75, 39.53], [1.44, 5.16, 38.59], [5.86, 3.76, 37.64], [3.65, 4.5, 37.57], [2.18, 1.67, 35.73], [2.93, 3.75, 35.63], [1.46, 5.11, 34.6], [5.78, 3.75, 33.65], [0.68, 1.78, 33.82], [5.08, 4.69, 43.37], [6.06, 6.65, 43.53], [4.51, 8.02, 42.57], [2.92, 6.61, 41.56], [0.68, 7.32, 41.48], [5.15, 4.49, 39.59], [5.96, 6.59, 39.53], [4.5, 7.99, 38.59], [2.95, 6.61, 37.62], [0.75, 7.33, 37.57], [5.25, 4.49, 35.68], [6.04, 6.59, 35.59], [4.53, 7.97, 34.64], [2.97, 6.57, 33.67], [3.74, 4.56, 33.77], [5.39, 16.02, 43.37], [5.9, 0.98, 43.53], [4.36, 2.35, 42.57], [2.77, 0.94, 41.56], [0.52, 1.65, 41.48], [5.46, 15.83, 39.59], [5.81, 0.92, 39.53], [4.34, 2.32, 38.59], [2.81, 0.92, 37.66], [0.59, 1.66, 37.58], [5.5, 15.81, 35.67], [5.81, 0.91, 35.63], [4.35, 2.33, 34.65], [2.73, 1.0, 33.71], [4.03, 15.92, 33.69]], "largest_force_eV_per_A": 0.079}, "notes_on_the_results": {"warnings": ["CsGeI₃'s bare levels, and so the dipole, are those of its partly filled plane, and may be far from a real surface's. So may the line-up, where the crystals hardly bond.", "The Fermi level has reached r²SCAN's own conduction band, whose carriers hold it back, so the barriers are less sure. The edges are read just behind the relaxed atoms.", "The joined cell has rearranged, moving an atom of I in CsGeI₃ by 3.2 Å, and another search could end elsewhere."]}, "run_times": ["structure search with the learned potential PET-MAD and D3 (150 atoms): 195 s on 16 vCPUs (AMD EPYC).", "r²SCAN+rVV10 potentials and edges of a bulk crystal in our DFT code (5 atoms): 18 s on 16 vCPUs (AMD EPYC).", "HSE06 band edges of a bulk crystal in our DFT code (5 atoms): 12 s on 16 vCPUs (AMD EPYC).", "r²SCAN+rVV10 relaxation of a slab in our DFT code, 3 runs (60 to 150 atoms): 160 to 1,136 s each on 16 vCPUs (AMD EPYC).", "r²SCAN+rVV10 single point of a slab in our DFT code, 3 runs (60 to 150 atoms): 71 to 568 s each on 16 vCPUs (AMD EPYC, Intel Xeon)."]}